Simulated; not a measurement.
{"formula": "Fr2KLuCl6", "space_group": "Fm-3m", "property": "Bader charges", "method": {"name": "r²SCAN+rVV10, with Bader's analysis of the density", "program": "our DFT code", "known_error": "In our tests on over 100 crystals, our DFT code's and VASP's mean charges of an element differed by 0.01 e in the median, and by about 0.3 e at most, in perchlorates, where our DFT code's match a calculation with all the electrons."}, "notes": ["A Bader charge is not an oxidation state: in a salt it's usually smaller, and in an alloy it also counts how the atoms share the space.", "Our own script averages the atoms' charges, and gives any maximum of the density on a bond between two like atoms of a non-metal or metalloid to those atoms.", "The values leave out spin–orbit coupling.", "The remaining notes are on the crystal's structure and ground state.", "Nearly all the compounds of Fr from which the hull is built are copies of like elements' compounds, so a missing competing phase is likelier than usual.", "The gap of a halide in r²SCAN+rVV10 is typically 25 to 35% too narrow, by our tests."], "structure": {"cell": {"a": 11.01}, "sites": [["Fr", "8c", 0.25, 0.25, 0.25], ["K", "4a", 0, 0, 0], ["Lu", "4b", 0.5, 0.5, 0.5], ["Cl", "24e", 0.267, 0, 0]], "relaxed_in": "r²SCAN+rVV10", "starting_structure": "a guess, made by putting other elements into another crystal's structure, with its cell estimated from like compounds, by learned potentials and a fit to DFT's volumes"}, "values": {"mean_charges_e": {"Fr": 0.9, "K": 0.84, "Lu": 2.13, "Cl": -0.79}, "mean_basin_volumes_Å3": {"Fr": 45.4, "K": 18.9, "Lu": 12.9, "Cl": 35.0}}, "ground_state": {"method": "r²SCAN+rVV10", "program": "our DFT code", "energy_above_hull_meV_per_atom": 0, "magnetic_order": "none"}, "run_times": {"this_property": ["Our DFT code, r²SCAN+rVV10 single point with Bader charges (10 atoms, 5×5×5 k-mesh): 31 s on 4 vCPUs (Intel Xeon)."]}}